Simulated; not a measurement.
{"formula": "Fr2Rh3S4", "space_group": "Fmmm", "property": "orbital make-up of the electronic states", "method": {"name": "r²SCAN+rVV10, with Löwdin's projections of the states", "program": "our DFT code", "known_error": "In our tests on 61 crystals, our DFT code and VASP agreed within 0.05 eV on a centre and 1 point on a share nine times in ten, but another choice of orbitals often changes a share by 10 to 60% of itself, and typically moves a centre by 0.1 eV, or by 0.3 for an early metal's d and 0.7 for a metal's p."}, "notes": ["Our DFT code projects the states on free atoms' orbitals, made orthogonal by Löwdin's method, and our own script averages over energy, so counts and shares are approximate.", "A shell's centre is the mean energy of the middle 80% of its filled states, over all its element's atoms, and its marks are the means around their 10% and 90% points. Its count includes its share of the bonds, so a formally empty shell has one too.", "Energies are from the valence-band top, and states are counted down to −12 eV, or −17 for S 3p. A shell may have gaps between its marks, so its centre is a mean and needn't be a level. Weight in a distant band can pull a mark far out, and the centre too.", "The shares of the highest filled and the lowest empty state are means over any states that are degenerate with them. Those within 0.3 eV can differ, since a flatter band nearby can outweigh that state.", "The rest of the states lies in shells that aren't named, such as most elements' outer s, or in no orbital, as between the atoms. Most metals' empty p shells aren't projected on, so their neighbours' counts and shares take in part of that weight.", "The values leave out spin–orbit coupling.", "The remaining notes are on the crystal's structure and ground state.", "Nearly all the compounds of Fr from which the hull is built are copies of like elements' compounds, so a missing competing phase is likelier than usual.", "The magnetic orders were compared without spin–orbit coupling, which is strong on Rh, and can change which is lowest.", "r²SCAN+rVV10 can choose the wrong magnetic order, or give one to a crystal that really has none."], "caution": "The crystal's structure or ground state is in some doubt; see the notes after the results.", "structure": {"cell": {"a": 6.066, "b": 10.371, "c": 14.937}, "sites": [["Fr", "8i", 0, 0, 0.3366], ["Rh", "4a", 0, 0, 0], ["Rh", "8e", 0.25, 0.25, 0], ["S", "16m", 0, 0.1673, 0.104]], "relaxed_in": "r²SCAN+rVV10", "starting_structure": "a guess, made by putting other elements into another crystal's structure, with its cell estimated from like compounds, by learned potentials and a fit to DFT's volumes"}, "values": {"filled_shells": {"Rh 4d": {"electrons_per_atom": 8.0, "centre_eV": -2.45, "lower_mark_eV": -5.2, "upper_mark_eV": -0.9}, "S 3p": {"electrons_per_atom": 4.6, "centre_eV": -3.71, "lower_mark_eV": -5.9, "upper_mark_eV": -1.1}}, "shares_within_0.3_eV_of_the_valence_band_top_percent": {"Rh 4d": 67, "S 3p": 26, "the rest": 7}, "shares_within_0.3_eV_of_the_conduction_band_bottom_percent": {"Rh 4d": 58, "S 3p": 40, "the rest": 2}, "shares_of_the_highest_filled_state_percent": {"Rh 4d": 69, "S 3p": 24, "the rest": 6}, "shares_of_the_lowest_empty_state_percent": {"S 3p": 55, "Rh 4d": 44, "the rest": 1}, "other_spins_edge_below_the_valence_band_top_eV": 0.74, "other_spins_edge_above_the_conduction_band_bottom_eV": 1.16, "top_and_bottom_have_opposite_spins": true}, "ground_state": {"method": "r²SCAN+rVV10", "program": "our DFT code", "energy_above_hull_meV_per_atom": 0, "magnetic_order": "ferromagnetic", "kind_of_order_is_decided_in_this_method": false}, "notes_on_the_results": {"notes": ["The remaining notes are on the crystal's structure and ground state.", "The magnetic order is undecided, since the lowest states are too close to rank with confidence.", "Calculated moments can open a gap as narrow as this crystal's in one that is really a metal, as r²SCAN's do in TaSe₂, though a real gap may also be wider."]}, "run_times": {"this_property": ["Our DFT code, r²SCAN+rVV10 single point with density of states (9 atoms, 6×6×6 k-mesh, 11×11×11 k-mesh for the density of states, spin-polarised): 69 s on 16 vCPUs (Intel Xeon)."]}}